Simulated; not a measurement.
{"formula": "Ca3V2O3S4", "space_group": "P6_3", "property": "effective masses", "method": {"name": "r²SCAN without spin–orbit coupling or phonons, as the bare bands' conductivity masses, averaged over each edge's carriers at 300 K", "program": "The DFT code and BoltzTraP2 26.3.1", "known_error": "We have no test on magnets or on bands as narrow as its electrons', whose masses depend strongly on the functional, and whose real carriers often hop as small polarons."}, "notes": ["A carrier's mass is the harmonic mean over directions.", "The distance to the next band is the least at one k-point, among the states within 0.1 eV of the edge.", "The masses are averaged over magnetic domains.", "A density-of-states mass is that of one band with both spins which would hold as many carriers.", "The moments are held in their order, which a real crystal may have lost at 300 K. Another order, even of nearly the same energy, can halve or double a heavy mass.", "Coordinates of k are in the reciprocal axes of the conventional cell.", "The remaining notes are on the crystal's structure and ground state.", "r²SCAN can choose the wrong magnetic order, or give one to a crystal that really has none."], "caution": "Some of these results are doubtful; see the notes after them.", "values": {"electron_mass_mₑ": 4.2, "electron_masses_by_direction_mₑ": {"in the ab plane": 5.4, "along c": 2.9}, "electron_density_of_states_mass_mₑ": 4.2, "effective_density_of_conduction_states_at_300_K_per_cm3": 2.1e+20, "conduction_bottom_at": "near k = (0.5, 0, 0.25)", "distance_to_the_next_conduction_band_of_its_spin_eV": 0.46, "distance_to_the_conduction_bottom_of_the_other_spin_eV": 0.44, "hole_mass_mₑ": 1.8, "hole_masses_by_direction_mₑ": {"in the ab plane": 37, "along c": 0.63}, "hole_density_of_states_mass_mₑ": 6.2, "effective_density_of_valence_states_at_300_K_per_cm3": 3.9e+20, "valence_top_at": "near k = (0.26, 0.28, 0.4)", "distance_to_the_next_valence_band_of_its_spin_eV": 0.0, "distance_to_the_valence_top_of_the_other_spin_eV": 0.82}, "structure": {"cell": {"a": 9.243, "c": 5.791}, "sites": [["Ca", "6c", 0.0582, 0.3765, 0], ["V", "2a", 0, 0, 0.2825], ["V", "2b", "1/3", "2/3", 0.6271], ["O", "6c", 0.1375, 0.5961, 0.7294], ["S", "2b", "1/3", "2/3", 0.2442], ["S", "6c", 0.0331, 0.2273, 0.5329]], "relaxed_in": "r²SCAN", "starting_structure": "a guess, made by putting other elements into another crystal's structure, and relaxing or resizing it with learned potentials"}, "ground_state": {"method": "r²SCAN", "program": "dft", "energy_above_hull_meV_per_atom": 28, "magnetic_order": "ferromagnetic", "kind_of_order_is_decided_in_this_method": false}, "notes_on_the_results": {"notes": ["The valence band comes within 0.02 eV of its top at a point near k = (0.44, 0.06, 0.42) too.", "HSE06 puts the conduction bottom at M, so the electrons' masses may differ from these.", "HSE06 puts the valence top near k = (0.25, 0.33, 0.25), so the holes' masses may differ from these.", "The gap of these bands, 0.19 eV, is well under HSE06's, 1.52, but HSE06 can overstate the gaps of such compounds, so either may be the nearer.", "The real crystal may be a metal, without these band edges.", "A check of the slopes at some points suggests that the interpolation makes the holes about 8% too light.", "The remaining notes are on the crystal's structure and ground state.", "The magnetic order is undecided, since the lowest states are too close to rank with confidence.", "A distortion to a lower symmetry shifts atoms by up to 0.01 Å, which is averaged out in the structure that is given.", "Without a U, the gap in r²SCAN of a compound with moments on an open d shell can be several times too narrow."]}, "run_times": {"this_property": ["r²SCAN single point with band energies, 7 runs (24 atoms, 96 k-points, spin-polarised): from 51 s (bands at 2 k-points) to 3.8 min (bands at 320 k-points) on 16 vCPUs (AMD EPYC), summing to 18 min.", "BoltzTraP2, band interpolation and Boltzmann transport (24 atoms, 7 bands, 789 irreducible k-points): 19 s on 4 vCPUs (AMD EPYC).", "Together these used 4.7 vCPU-hours."]}}